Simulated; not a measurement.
{"reaction": "MoO2Br2 + Si(OOH)(OSiH3)3 → MoO2(OOSi(OSiH3)3)Br + HBr", "site": "Si(OOH)(OSiH3)3 stands for a hydroperoxide. The surface is silica.", "what": "Exchange. It breaks Mo–Br and H–O, and makes Mo–O and H–Br.", "about": "In area-selective deposition, unwanted growth often starts at a few sites or flaws of the surface that should stay bare. This is one first reaction at such a site, of a precursor, a fragment of one, an inhibitor, a co-reactant or a by-product. The second reactant is a small molecule that stands for one site of a surface, and its other groups only cap the bonds that would go on into the solid. It's free in the gas, so it lacks the solid's stiffness, crowding and neighbouring sites, and a cap that bends round and binds can set a value or a trend. Each molecule is taken as a monomer, though some dimerise, as many of Al's do. The entropies and rates are those of two free molecules, so they don't give a chance of sticking to a surface. The reaction was listed by rule, so the same pair may react faster in another way, and its molecules may never have been made. A complex may be held by a cap, and needn't be the lowest. Formulas show which atoms were joined at the start, and no multiple bonds.", "method": {"program": "PySCF 2.15.1, in Gaussian basis sets with density fitting. Elements beyond Kr have scalar-relativistic core potentials, and lighter ones no relativity.", "search": "The learned potential OrbMol-v2 searched each molecule's shapes, conformers and spins. It sought the path from random guesses with the bonds half made, and by drawing the free molecules together, and followed each saddle down on both sides. Isomers of one complex are taken to interconvert freely.", "structures": "The lowest few forms of each molecule and the lowest path's saddles were relaxed in ωB97X-D3(BJ), in def2-TZVP with def2-SVP on C and H. So were that path's intermediates, and the reactants' complex and the deepest one where the potential binds them by over 34 kJ/mol, in one whole spin. That functional also gave the harmonic vibrations (by finite differences), the dipoles, the Mayer bond orders and the Hirshfeld charges, whose free atoms are spherical, spin-restricted Hartree–Fock ones.", "energies": "Single points on those structures in def2-TZVPD, with no counterpoise correction. ωB97M-V is the main method, and each molecule has the spin that is lowest in it. Open shells are unrestricted, and so is a singlet saddle, pair's complex or molecule with a partly filled d shell, where ωB97X-D3(BJ) finds that lower. Those states were tested for stability only in that functional, from which the others start. The d⁰ molecules of Cr, Ru and Os were tested too, unless a doubt says otherwise, but are taken as open shells only where all four functionals prefer that by 8 kJ/mol or more, since exact exchange favours it. Other singlet molecules are restricted and untested. r²SCAN has no exact exchange, and usually puts barriers too low. Spin–orbit coupling is left out, but for the levels of free O, OH and halogen atoms, which are from separate first-order PBE0 runs in our DFT code.", "thermal_terms": "Ideal gases at 1 bar, of rigid rotors with unscaled harmonic vibrations, each in one conformer. The entropy of modes under about 100 cm⁻¹ is damped by Grimme's formula. All the methods share these terms.", "rates": "Transition-state theory from the free reactants over each saddle, with Eckart's tunnelling. That is in series with their meeting, as hard spheres 5 Å across, and with the products' parting, by detailed balance with such a meeting (or for a single product, with its falling apart at kT/h). They're forward rates, in the limit of high pressure, with any complex in a steady state. An error of 10 kJ/mol changes one eightfold at 300 °C. The shared entropies' error can be tenfold too, and isn't in the spread."}, "known_errors": ["Against measurements on small molecules, ωB97M-V missed three of our five marks. Its reaction enthalpies are off by 7 kJ/mol on average (8%) in 27 cases with no transition metal, which passed, and by 20 (24%) in 14 with one, which missed. Its 16 rates of abstraction are off threefold on average, which passed. Its 12 other rates are off twentyfold, and their changes between like cases by 106%, which missed. The worst are its only two of transition metals: Ti(NMe2)4 with NH3 is ten million times too slow, for no known reason, and Fe(CO)4 with H2, which changes spin, 20,000 times too fast. Its 20 activation energies are off by 7 kJ/mol (42%), which missed. In that order CCSD(T), which lacks that Ti case, is off by 6%, 16%, elevenfold, eightfold and 21%. Four more cases have no calculated rate. Nearly all the rates are of silanes and germanes, and none is of Mo, W, Ru, Rh or Ir, nor of an exchange between centres, a silylation, an addition to an oxo or a transfer of O.", "In 47 random cases with a rate, most of them small, a separate search from other random starts gave one over ten times higher in 1 (2%), by 300,000 times, and over ten times lower in 2.", "DFT refines only the potential's lowest saddle for a stage, unless that fails. ", "No site's model was checked against a measurement on a surface. So a small difference between two sites may be chance."], "molecules": {"MoO2Br2": {"spin": "singlet", "reacting_bonds": ["Mo–Br 2.38 Å, order 1.03"], "charges_e": ["Mo +0.83"], "dipole_D": 1.25, "symmetry_number": 2}, "Si(OOH)(OSiH3)3": {"spin": "singlet", "reacting_bonds": ["H–O 0.97 Å, order 0.96"], "dipole_D": 1.13, "symmetry_number": 1}, "MoO2(OOSi(OSiH3)3)Br": {"spin": "singlet", "reacting_bonds": ["Mo–O 1.96 Å, order 0.71"], "charges_e": ["Mo +0.88"], "dipole_D": 4.28, "symmetry_number": 1}, "HBr": {"spin": "singlet", "reacting_bonds": ["H–Br 1.42 Å, order 0.99"], "dipole_D": 0.95, "symmetry_number": 1}}, "reaction_enthalpy_at_298_K_kJ_mol": {"ωB97M-V": -7.2, "PW6B95-D3(BJ)": -9.6, "PBE0-D3(BJ)": 2.4, "r²SCAN-D4": -3.5, "range": "12.0 kJ/mol, of values near zero", "signs": "differ"}, "of_which_zero_point_kJ_mol": -10.9, "reaction_entropy_at_298_K_J_mol_K": -66.6, "ωB97M-V_reaction_free_energy_at_1_bar_kJ_mol": {"100 °C": 17.6, "200 °C": 24.1, "300 °C": 30.3, "400 °C": 36.4}, "paths": [{"whole_spin": "singlet", "tries": 200, "path": "The lowest found. A lower one may exist.", "stages": [{"saddle_between": "the reactants' complex and the products' complex, by descents on the potential, whose saddle is like this one", "imaginary_mode_cm-1": "734i", "enthalpy_over_the_free_reactants_at_298_K_kJ_mol": {"ωB97M-V": 30.5, "PW6B95-D3(BJ)": 28.4, "PBE0-D3(BJ)": 26.3, "r²SCAN-D4": 16.9, "range": "13.6 kJ/mol, 53% of their mean size", "signs": "agree"}, "of_which_zero_point_kJ_mol": -11.2, "entropy_at_298_K_J_mol_K": -202.3, "parting": ["Mo–Br 2.89 Å, order 0.49", "H–O 1.30 Å, order 0.34"], "forming": ["Mo–O 2.08 Å, order 0.50", "H–Br 1.62 Å, order 0.60"], "other_bonds_between_the_two": ["Mo–O 2.26 Å, order 0.20"], "charge_on_the_first_reactants_atoms_e": -0.04, "structure_Å": "Mo 0.00 0.00 0.00; Br 2.29 -0.36 0.63; Br -0.69 -0.57 2.75; O -0.66 -1.47 -0.39; O 0.17 0.79 -1.45; O -1.53 1.19 0.75; H -1.50 0.50 1.85; O -0.35 1.98 1.03; Si -0.55 3.56 0.42; O 0.93 4.15 0.53; Si 2.52 3.76 0.27; H 3.21 5.01 -0.13; H 2.60 2.75 -0.81; H 3.09 3.22 1.52; O -1.58 4.31 1.39; Si -3.20 4.49 1.63; H -3.40 5.70 2.46; H -3.88 4.65 0.32; H -3.73 3.29 2.33; O -1.13 3.48 -1.07; Si -0.74 3.47 -2.68; H -1.42 2.33 -3.33; H 0.73 3.40 -2.84; H -1.24 4.75 -3.26"}], "lowest_complexes_found": [{"what": "the reactants' complex", "enthalpy_over_the_free_reactants_at_298_K_kJ_mol": {"ωB97M-V": -48.2, "PW6B95-D3(BJ)": -52.3, "PBE0-D3(BJ)": -46.5, "r²SCAN-D4": -43.7, "range": "8.6 kJ/mol, 18% of their mean size", "signs": "agree"}, "entropy_at_298_K_J_mol_K": -201.9, "parting": ["Mo–Br 2.41 Å, order 1.00", "H–O 0.98 Å, order 0.94"], "forming": ["Mo–O 3.37 Å, order 0.00", "H–Br 3.94 Å, order 0.00"], "other_bonds_between_the_two": ["Mo–O 2.53 Å, order 0.15"], "charge_on_the_first_reactants_atoms_e": 0.03}]}], "rates": {"°C": [100, 200, 300, 400], "log10_rate_constant_cm3_per_molecule_and_s": {"ωB97M-V": [-21.2, -20.3, -19.7, -19.2], "PW6B95-D3(BJ)": [-20.9, -20.1, -19.5, -19.1], "PBE0-D3(BJ)": [-20.6, -19.8, -19.3, -18.9], "r²SCAN-D4": [-19.3, -18.8, -18.4, -18.2], "range": [1.9, 1.5, 1.3, 1.0]}, "ωB97M-V_log10_chance_per_collision": [-11.5, -10.7, -10.1, -9.7], "ωB97M-V_limited_at_300_°C_by": "a saddle", "ωB97M-V_tunnelling_factor_at_the_highest_saddle": [1.4, 1.3, 1.2, 1.1]}, "doubts": ["Some of these results are doubtful; see the notes after them."], "notes_on_the_results": {"doubts": ["In the product the new group has bent back and binds the metal again (Mo–O 2.19 Å, order 0.33), which lowers its enthalpy and entropy. A surface may not allow that, unless it's by a neighbouring group of the site itself.", "The highest saddle is also held by another of the model's groups (Mo–O 2.26 Å, order 0.20). Unless that is a neighbouring group of the site itself, a surface may not offer it, so the saddle may lie too low."]}, "run_times": ["search over shapes, conformers and spins, with the learned potential OrbMol-v2, 4 runs (2 to 22 atoms): 14 to 123 s each on 4 vCPUs (AMD EPYC, Intel Xeon).", "ωB97X-D3(BJ) relaxations and vibrations, and single points in four functionals, in PySCF (5 atoms): 280 s on 8 vCPUs (AMD EPYC).", "ωB97X-D3(BJ) relaxations and vibrations, and single points in four functionals, in PySCF (19 atoms): 965 s on 16 vCPUs (AMD EPYC).", "ωB97X-D3(BJ) relaxations and vibrations, and single points in four functionals, in PySCF (22 atoms): 6,074 s on 32 vCPUs (AMD EPYC).", "ωB97X-D3(BJ) relaxations and vibrations, and single points in four functionals, in PySCF (2 atoms): 10 s on 4 vCPUs (AMD EPYC).", "search for a reaction's path, with the learned potential OrbMol-v2, 2 runs (24 atoms): 482 to 973 s each on 16 vCPUs (AMD EPYC, Intel Xeon).", "ωB97X-D3(BJ) saddle search and vibrations, and single points in four functionals, in PySCF (24 atoms): 5,188 s on 32 vCPUs (AMD EPYC).", "ωB97X-D3(BJ) relaxation of a complex, its vibrations, and single points in four functionals, in PySCF (24 atoms): 8,017 s on 32 vCPUs (AMD EPYC)."]}